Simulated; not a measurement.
{"formula": "Ca3Au9Ga2", "space_group": "Pnnm", "property": "Bader charges", "method": {"name": "r²SCAN, with Bader's analysis of the density", "program": "our DFT code", "known_error": "In our tests on over 100 crystals, our DFT code's and VASP's mean charges of an element differed by 0.01 e in the median, and by about 0.3 e at most, in perchlorates, where our DFT code's match a calculation with all the electrons."}, "notes": ["Sites are numbered by element in the order of the structure's list, and are given only where an element's atoms differ by 0.05 e or more.", "A Bader charge is not an oxidation state: in a salt it's usually smaller, and in an alloy it also counts how the atoms share the space.", "Our own script averages the atoms' charges, and gives any maximum of the density on a bond between two like atoms of a non-metal or metalloid to those atoms.", "Electrons between the atoms, as in an electride, count as an atom's unless the density has a maximum there.", "The values leave out spin–orbit coupling."], "values": {"mean_charges_e": {"Ca": 1.49, "Au": -0.61, "Ga": 0.51}, "charges_of_unlike_sites_e": {"Au1": -0.38, "Au2": -0.48, "Au3": -0.72, "Au4": -0.61, "Au5": -0.73}, "mean_basin_volumes_Å3": {"Ca": 13.7, "Au": 23.9, "Ga": 14.9}}, "structure": {"cell": {"a": 9.463, "b": 13.539, "c": 4.468}, "sites": [["Ca", "2a", 0, 0, 0], ["Ca", "4g", 0.0064, 0.3182, 0], ["Au", "2d", 0, 0.5, 0.5], ["Au", "4g", 0.2278, 0.5025, 0], ["Au", "4g", 0.2681, 0.1325, 0], ["Au", "4g", 0.2777, 0.8674, 0], ["Au", "4g", 0.3958, 0.3294, 0], ["Ga", "4g", 0.3421, 0.6835, 0]], "relaxed_in": "r²SCAN", "starting_structure": "a guess, made by putting other elements into another crystal's structure, and relaxing or resizing it with learned potentials"}, "ground_state": {"method": "r²SCAN", "program": "our DFT code", "energy_above_hull_meV_per_atom": 5, "magnetic_order": "none"}, "run_times": {"this_property": ["Our DFT code, r²SCAN single point with Bader charges (28 atoms, 162 k-points): 91 s on 16 vCPUs (Intel Xeon)."]}}